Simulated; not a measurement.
{"property": "the binding of an adsorbed atom to a step, and its effect on the step's energy", "crystal": "NiAl, in the B2 structure", "terrace": "(110)", "step": "the step along [1-11]", "guest": "N", "series": ["Adsorbed atoms at the step along [1-11] on NiAl(110), by the guest", "N adsorbed at steps, by the surface and its step"], "method": "Plane-wave PAW DFT in VASP 6.6.1, in r²SCAN+rVV10, PBEsol and RPBE, with the datasets N, Al and Ni (made for PBE), a cutoff of 400 eV and 0.3 eV of first-order Methfessel–Paxton smearing, from which the energies are extrapolated to none. In rVV10, b is 11.95. PBEsol relaxed the atoms, keeping their symmetry, until no force passed 0.015 eV/Å, with rough real-space projectors and 8 k-points in the whole zone. Each method's energy is a single point on that structure, stretched to the method's own bulk lattice, on 16 k-points in PBEsol and as dense a mesh in the others. The runs have no spin. There is no spin–orbit, zero-point or thermal term. No reconstruction was tried, though some real faces and edges have one. The slab is a (5 4 -1) vicinal face of 92 atoms, about 5 layers thick with its lowest 44 atoms held, whose terraces are 10.5 Å wide. It has one guest in each 9.9 Å along the steps. All sites share that cell and k-mesh, and the single points have a dipole correction.", "definitions": "The guest was relaxed from 7 hollow, bridge and top sites in the terrace's middle, and from 19 at the step: the hollows beside its edge or its foot, which is the lower terrace's first bare row, and the edge's bridges and tops, with the bridges between edge and foot. Of those starts, 15 were stopped after at most 15 steps, while still moving and over 0.5 eV above the lowest at the same place. Starts that ended alike are listed once, and one that slid to a repeat of a terrace's site nearer to a step is left out, though it can lie lower. Up to three sites at each place, within 0.15 eV of its lowest, then had each method's single point. No vibrations were calculated, so some sites may be saddles. Sites under the surface, at kinks or in place of a host's atom weren't tried, and may lie lower. The binding is the lowest energy in the terrace's middle less the lowest at the step, so a positive one means that the guest gathers at steps. The ratio of occupancies is the Boltzmann factor of that alone, for dilute guests in equilibrium. The change in the step's energy is for moving one guest from the terraces to each 9.9 Å of step. Distances are PBEsol's, with the edge and the terrace's plane taken at the unrelaxed sites, and neighbours' coordinates are along the step, across it towards the lower terrace, and up from the terrace. A change in the work function is from the clean slab's, is converged only to about 0.04 eV, and is left out where a run's density hadn't settled enough for that.", "known_errors": "This method missed our check against 30 observations of whether a guest gathers at steps, which asked it to beat always guessing steps. The sign of r²SCAN+rVV10's binding was right in 27 of the 29 that it was run on, and PBEsol's and RPBE's in 28 of 30, exactly as many as by that guess. Every wrong sign was that of a binding within about 0.06 eV of zero, and r²SCAN+rVV10's for Fe in Pt compared unlike magnetic states. The test is weak: only two of the observed guests stay on terraces, several were seen as rows and not as single atoms, and it doesn't test the binding's size. Those counts are for our usual k-mesh. On a denser one, r²SCAN+rVV10's binding of S on Cu(100) goes from just under zero to 0.02 eV, which makes that sign wrong too. The cell's size is the largest numerical error that we found. In PBEsol tests of guests on Cu, Mo and Ru, terraces about 1.5 times as wide moved the binding by 0.01 to 0.12 eV, which is 5 to 40% of those over 0.1 eV. From five to seven layers, that of Cu in Mo ranged from 0.30 to 0.35 eV. From five to eight, that of In in Cu fell from 0.13 to 0.09 eV, though on a denser k-mesh only from 0.11 to 0.10. Denser meshes moved four guests' bindings by at most 0.02 eV (17%), but that of S on a thinner slab of Cu(100) from 0.03 to 0.06 eV. For 40 guests on Cu and Ag that we chose for their sensitivity to the mesh, one 1.4 times as dense each way as our usual one moved the bindings by a median of 0.03 eV and by at most 0.05 eV, and those over 0.1 eV by 4 to 30%. On Al, a mesh 1.7 times as dense each way as our usual one moved them by up to 0.05 eV, which took that of Ag from 0.25 to 0.20 eV (20%). Relaxing in each method moved those of In and O on Cu, which have no spin, by under 0.01 eV (5%). In r²SCAN+rVV10 it lowered that of Mo in Cu, whose moment differs between methods, by 0.03 eV (19%). Randomly moved starts found no lower site in four cases.", "binding_to_the_step_eV": {"r²SCAN+rVV10": 0.21, "PBEsol": 0.15, "RPBE": 0.27}, "agreement": "The methods agree on its sign, and their range is 57% of their mean.", "lowest_at_the_step": {"r²SCAN+rVV10": "site 3", "PBEsol": "site 3", "RPBE": "site 3"}, "check_of_the_k_mesh": "On the relaxations' mesh, which is about 1.5 times as coarse each way, PBEsol's binding changes by +17 meV (11%), and its energies relative to the terrace by up to 22 meV. The values' own mesh usually errs by much less.", "log10_of_the_ratio_of_the_best_step_site's_occupancy_to_the_best_terrace_site's": {"25 °C": {"r²SCAN+rVV10": 3.5, "PBEsol": 2.6, "RPBE": 4.6}, "200 °C": {"r²SCAN+rVV10": 2.2, "PBEsol": 1.6, "RPBE": 2.9}, "400 °C": {"r²SCAN+rVV10": 1.5, "PBEsol": 1.1, "RPBE": 2.0}}, "change_in_the_step's_energy_at_this_coverage_meV_per_ang": {"r²SCAN+rVV10": -21, "PBEsol": -15, "RPBE": -27}, "clean_step_energy_from_thicker_slabs_meV_per_ang": {"r²SCAN+rVV10": 151, "PBEsol": 139, "RPBE": 115}, "sites": [{"site": 1, "place": "on the terrace", "nearest_atoms": "2 Ni of the terrace at 1.84 Å and 2 Al of the terrace at 1.95 to 1.96 Å", "above_the_terrace's_plane_ang": 0.44, "energy_relative_to_the_lowest_on_the_terrace_eV": {"r²SCAN+rVV10": 0.0, "PBEsol": 0.0, "RPBE": 0.0}, "neighbours_from_the_guest_ang": ["Ni -1.05 1.42 -0.50", "Ni 1.08 -1.41 -0.48", "Al -1.57 -1.11 -0.33", "Al 1.58 1.12 -0.34", "Al 0.01 -0.03 -2.39"]}, {"site": 2, "place": "on the terrace", "nearest_atoms": "2 Al of the terrace at 1.80 Å and 2 Ni of the terrace at 1.96 to 1.98 Å", "above_the_terrace's_plane_ang": 0.3, "energy_relative_to_the_lowest_on_the_terrace_eV": {"r²SCAN+rVV10": 0.07, "PBEsol": 0.14, "RPBE": 0.04}}, {"site": 3, "place": "at the step", "nearest_atoms": "1 Al of the edge at 1.90 Å, 1 Al of the terrace at 1.91 Å, 1 Ni of the foot at 1.94 Å and 1 Al of the foot at 1.95 Å", "beyond_the_edge_ang": 1.84, "above_the_edge_ang": -0.74, "energy_relative_to_the_lowest_on_the_terrace_eV": {"r²SCAN+rVV10": -0.21, "PBEsol": -0.15, "RPBE": -0.27}, "neighbours_from_the_guest_ang": ["Al -0.17 -1.76 0.68", "Al -0.17 1.63 -0.97", "Ni -1.22 -0.67 -1.36", "Al 1.49 -0.58 -1.11", "Ni 2.30 1.75 -1.43", "Ni 2.40 -2.12 0.55"]}, {"site": 4, "place": "at the step", "nearest_atoms": "1 Al of the edge at 1.82 Å, 1 Al of the terrace at 1.82 Å, 1 Ni of the edge at 1.93 Å and 1 Ni of the terrace at 2.03 Å", "beyond_the_edge_ang": -1.1, "above_the_edge_ang": 0.32, "energy_relative_to_the_lowest_on_the_terrace_eV": {"r²SCAN+rVV10": -0.15, "PBEsol": -0.08, "RPBE": -0.15}}, {"site": 5, "place": "at the step", "nearest_atoms": "1 Ni of the edge at 1.81 Å, 1 Al of the edge at 1.84 Å and 1 Al of the terrace at 1.85 Å", "beyond_the_edge_ang": -0.78, "above_the_edge_ang": 0.87, "energy_above_this_place's_lowest_in_the_relaxations_eV": {"PBEsol": 0.2}}, {"site": 6, "place": "at the step", "nearest_atoms": "1 Ni of the edge at 1.79 Å, 1 Al of the edge at 1.82 Å and 1 Al of the foot at 1.88 Å", "beyond_the_edge_ang": 0.94, "above_the_edge_ang": 0.06, "energy_above_this_place's_lowest_in_the_relaxations_eV": {"PBEsol": 0.35}}], "clean_slab_in_PBEsol": {"work_function_eV": 4.71}, "bulk_lattices_ang": {"r²SCAN+rVV10": {"a": 2.857}, "PBEsol": {"a": 2.863}, "RPBE": {"a": 2.916}}, "run_times": ["r²SCAN+rVV10 fit of a bulk lattice, in VASP (2 atoms): 167 s on 16 vCPUs (AMD EPYC).", "PBEsol fit of a bulk lattice, in VASP (2 atoms): 41 s on 16 vCPUs (AMD EPYC).", "RPBE fit of a bulk lattice, in VASP (2 atoms): 41 s on 16 vCPUs (AMD EPYC).", "PBEsol relaxation of a slab, in VASP, 12 runs (46 to 93 atoms): 454 to 2,741 s each on 32 vCPUs (AMD EPYC, Intel Xeon).", "PBEsol relaxation of a slab, in VASP, which ended unfinished, 24 runs (93 atoms): 921 to 2,036 s each on 32 vCPUs (AMD EPYC, Intel Xeon).", "PBEsol single point of a slab, in VASP, 6 runs (92 to 93 atoms): 452 to 971 s each on 32 vCPUs (AMD EPYC, Intel Xeon).", "r²SCAN+rVV10 single point of a slab, in VASP, 4 runs (93 atoms): 989 to 1,518 s each on 32 vCPUs (AMD EPYC, Intel Xeon).", "RPBE single point of a slab, in VASP, 4 runs (93 atoms): 527 to 1,149 s each on 32 vCPUs (AMD EPYC)."]}